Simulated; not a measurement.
{"material": "I4₁/amd Mg₂NF(001) on Fm-3m NdN(100)", "family": "junctions of semiconductors and insulators", "design": {"substrate": "NdN", "film": "Mg2NF", "fit": 1}, "method": "One abrupt interface between two stoichiometric slabs in vacuum, at 0 K, with the film strained to the substrate. Indices are on the axes of each space group's standard setting. Each crystal was relaxed beforehand in r²SCAN+rVV10 in VASP. The learned potential PET-MAD ranked its faces and endings, and with D3 chose the arrangement, and but for magnetic metals and some other magnets set the film's thinning and inner displacements and each slab's far face, which DFT holds as they are. r²SCAN+rVV10 in our DFT code (PAW, 480 eV, dipole correction) relaxed up to 6 Å on each side of the interface, and the same atoms of each slab alone, for up to three pairs of endings. The values are those of the pair with the highest work of separation less the cost of its two cuts, which is the potential's less what the bare slabs gain in DFT. Band edges are those of the unstrained bulk crystals in HSE06, plus any spin–orbit shift from r²SCAN in VASP, lined up by the atoms' potentials in each slab's middle, and followed to the interface along any field there.", "check_against_measurements": {"summary": "The valence offsets were compared with published measurements on 103 pairs, whatever face was measured, and the conduction offsets on 40, many of them derived from measured gaps. They were 0.91 and 0.93 eV off (root mean square). Half of the valence offsets were within 0.38 eV, but 19 missed by over 1 eV, and the worst by 3.9 eV. Sorted afterwards, those with a face that is said to be made neutral by a partly filled plane, or with a warning of a field, did no better than predicting no change, and those with a gap of over 6 eV were about 1.2 eV off. The work and the dipole are unchecked. About a fifth of the library was added after this comparison: most of its magnets, ordered alloys and semimetals, every crystal of over 24 atoms, and those with Pr, Nd or a noble gas.", "properties": {"valence offset": {"bar": "missed, with a mean error in a change of 0.92 eV, against a bar of 0.35 and 1.76 for predicting no change", "least_change_taken_as_resolved": "0.95 eV"}, "conduction offset": {"bar": "missed, with a mean error in a change of 0.70 eV, against a bar of 0.35 and 1.42 for predicting no change", "least_change_taken_as_resolved": "0.95 eV"}}}, "known_limit": "Our DFT code often warns that a k-mesh, which is shifted off Γ, lacks the crystal's symmetry. For 107 bulk crystals with that warning, the HSE06 gaps were within 0.1 eV of VASP's. Its effect on the slabs is untested.", "warnings": ["The 4f electrons of Nd are held in the core, as for a trivalent atom, by pslibrary's PAW files with an added f projector that was set by agreement with VASP.", "In real NdN, 4f levels can lie inside this gap, which may then be narrower, and neither code has them.", "Nothing tests how far the two crystals would react in time, or whether this interface could be grown. Other faces, endings or oxygen contents can give very different values."], "substrate": {"formula": "NdN", "space_group": "Fm-3m", "lattice_lengths_A": [5.144, 5.144, 5.144], "face": "(100)", "cells_in_the_ending": 1, "outer_planes_before_relaxing": "NdN, NdN at 2.6 Å", "on_the_relaxed_bare_face": "each element's outermost atom lies at a depth of 0.0 Å for Nd and 0.1 Å for N", "hse06_gap_eV": 0.5, "r2scan_rvv10_gap_without_spin_orbit_coupling_eV": 0.09, "spin_orbit_coupling_included": true, "bare_ionisation_energy_eV": 3.58, "bare_electron_affinity_eV": 3.09}, "film": {"formula": "Mg2NF", "space_group": "I4_1/amd", "lattice_lengths_A": [4.156, 4.156, 9.986], "face": "(001)", "cells_in_the_ending": 1, "outer_planes_before_relaxing": "Mg, NF at 0.4 Å, Mg at 0.7 Å, Mg at 2.5 Å", "on_the_relaxed_bare_face": "each element's outermost atom lies at a depth of 0.0 Å for F, 0.0 Å for Mg and 0.4 Å for N", "note": "The lattice lengths are the unstrained crystal's, and the bare levels the strained film's.", "hse06_gap_eV": 3.67, "r2scan_rvv10_gap_without_spin_orbit_coupling_eV": 2.93, "spin_orbit_coupling_included": false, "bare_ionisation_energy_eV": 4.59, "bare_electron_affinity_eV": 0.92}, "fit": "4 cells of Mg₂NF(001) on 5 of NdN(100), with [010] along [01-3], in 66.2 Å² and 218 atoms; the film is strained by −2.1% and −2.1% in the plane and +2.0% along its normal", "values": {"valence_offset_eV": -1.2, "conduction_offset_eV": 1.98, "work_of_separation_J_per_m2": 0.78, "shortest_distance_across_A": 2.27, "interface_dipole_eV": -0.2, "alignment": "straddling (type I), with the lower conduction edge in NdN and the higher valence edge in NdN"}, "standard_errors": {}, "definitions": {"valence_offset_eV": "The film's valence edge less the substrate's.", "conduction_offset_eV": "The film's conduction edge less the substrate's.", "work_of_separation_J_per_m2": "The energy to part the interface into two relaxed slabs, with the film still strained.", "shortest_distance_across_A": "The shortest distance between an atom of the substrate and one of the film.", "interface_dipole_eV": "How far joining raises the film's levels against the substrate's, from where a common vacuum level puts them."}, "search": ["the learned potential PET-MAD, with D3's dispersion, relaxed 32 placings, and has a work of separation of 0.88 J/m² for this one", "NdN ends, before relaxing and in one cell of its face, in NdN, NdN at 2.6 Å", "Mg₂NF ends, before relaxing and in one cell of its face, in Mg, NF at 0.4 Å, Mg at 0.7 Å, Mg at 2.5 Å", "the potential has no spin, and was given La in place of Nd"], "other_endings": [], "bonding": "shortest distance across 2.27 Å (Mg–N, the film's atom first); contacts within 1.17 times their covalent radii and 0.7 Å of both atoms' shortest: Mg–N 3.0 per nm² at 2.27 Å, F–Nd 1.5 per nm² at 2.60 Å, N–Nd 3.0 per nm² at 3.12–3.14 Å, Mg–Nd 9.1 per nm² at 3.28–3.83 Å", "structure": {"cell_A": [[3.638, 7.275, 0.0], [-7.275, 3.638, 0.0], [0.0, 0.0, 56.0]], "symbols": "Nd N Nd N Nd N Nd N Nd N Nd N Nd N Nd N Nd N Nd N Nd N Nd N Nd N Nd N Nd N Nd N Nd N Nd N Nd N Nd N Nd N Nd N Nd N Nd N Nd N Nd N Nd N Nd N Nd N Nd N Nd N Nd N Nd N Nd N Nd N Nd N Nd N Nd N Nd N Nd N Nd N Nd N Nd N Nd N Nd N Mg N F Mg Mg N F Mg Mg N F Mg Mg N F Mg Mg N F Mg Mg N F Mg Mg N F Mg Mg N F Mg Mg N F Mg Mg N F Mg Mg N F Mg Mg N F Mg Mg N F Mg Mg N F Mg Mg N F Mg Mg N F Mg Mg N F Mg Mg N F Mg Mg N F Mg Mg N F Mg Mg N F Mg Mg N F Mg Mg N F Mg Mg N F Mg Mg N F Mg Mg N F Mg Mg N F Mg Mg N F Mg Mg N F Mg Mg N F Mg Mg N F Mg Mg N F Mg", "substrate_atoms": 90, "positions_from_the_learned_potential_A": [[-3.64, 3.64, 6.99], [-1.82, 5.45, 7.1], [-1.82, 5.46, 9.58], [-3.64, 3.64, 9.48], [-3.64, 3.64, 12.24], [-1.82, 5.46, 12.24], [-1.82, 5.46, 14.81], [-3.64, 3.64, 14.81], [-3.64, 3.64, 17.39], [-1.82, 5.46, 17.39], [-1.82, 5.46, 19.96], [-3.64, 3.64, 19.96], [-3.64, 3.64, 22.53], [-1.82, 5.46, 22.53], [-1.79, 5.49, 25.16], [-3.64, 3.64, 25.14], [-3.64, 3.64, 27.56], [-1.83, 5.54, 27.56], [-3.64, 7.28, 6.99], [-1.82, 9.09, 7.1], [-1.82, 9.09, 9.58], [-3.64, 7.28, 9.48], [-3.64, 7.28, 12.24], [-1.82, 9.09, 12.24], [-1.82, 9.09, 14.81], [-3.64, 7.28, 14.81], [-3.64, 7.28, 17.39], [-1.82, 9.09, 17.39], [-1.82, 9.09, 19.96], [-3.64, 7.28, 19.96], [-3.64, 7.28, 22.53], [-1.82, 9.09, 22.53], [-1.85, 9.06, 25.16], [-3.68, 7.24, 25.25], [-3.63, 7.18, 27.82], [-1.8, 9.01, 27.57], [-7.27, 3.64, 6.99], [-5.46, 5.45, 7.1], [-5.46, 5.46, 9.58], [-0.0, 0.0, 9.48], [0.0, 0.0, 12.24], [-5.46, 5.46, 12.24], [-5.46, 5.46, 14.81], [-7.28, 3.64, 14.81], [-7.28, 3.64, 17.39], [-5.46, 5.46, 17.39], [-5.46, 5.46, 19.96], [0.0, 0.0, 19.96], [-7.28, 3.64, 22.53], [-5.46, 5.46, 22.53], [-5.5, 5.46, 25.21], [-0.0, 0.01, 25.27], [-3.64, 10.78, 27.88], [-5.49, 5.26, 27.84], [0.0, 3.64, 6.99], [1.82, 5.45, 7.1], [1.82, 5.46, 9.58], [-0.0, 3.64, 9.48], [0.0, 3.64, 12.24], [1.82, 5.46, 12.24], [1.82, 5.46, 14.81], [0.0, 3.64, 14.81], [0.0, 3.64, 17.39], [1.82, 5.46, 17.39], [1.82, 5.46, 19.96], [0.0, 3.64, 19.96], [0.0, 3.64, 22.53], [1.82, 5.46, 22.53], [1.82, 5.46, 25.21], [0.01, 3.64, 25.27], [0.0, 3.77, 27.87], [1.82, 5.45, 27.65], [0.0, 7.28, 6.99], [-1.82, 1.81, 7.1], [-1.82, 1.82, 9.58], [-0.0, 7.28, 9.48], [0.0, 7.28, 12.24], [-1.82, 1.82, 12.24], [-1.82, 1.82, 14.81], [0.0, 7.28, 14.81], [0.0, 7.28, 17.39], [-1.82, 1.82, 17.39], [-1.82, 1.82, 19.96], [0.0, 7.28, 19.96], [0.0, 7.28, 22.53], [-1.82, 1.82, 22.53], [-1.78, 1.82, 25.21], [0.04, 7.32, 25.25], [-0.01, 7.37, 27.83], [-1.79, 2.02, 27.84], [-4.56, 6.38, 48.98], [-3.65, 8.2, 48.54], [-2.74, 5.47, 49.01], [-0.01, 1.83, 48.28], [-3.65, 8.2, 46.44], [-1.83, 7.29, 46.04], [-4.56, 6.38, 45.93], [0.9, 3.65, 45.61], [-1.83, 7.29, 43.88], [-2.74, 5.47, 43.48], [-3.64, 8.2, 43.48], [-4.56, 6.38, 43.08], [-2.74, 5.47, 41.33], [-4.55, 6.38, 40.94], [-1.83, 7.29, 40.93], [-5.46, 4.56, 40.54], [-4.55, 6.38, 38.79], [-3.65, 8.2, 38.39], [-2.74, 5.47, 38.39], [-0.01, 1.83, 37.99], [-3.65, 8.2, 36.24], [-1.83, 7.29, 35.84], [-4.55, 6.38, 35.84], [0.9, 3.65, 35.45], [-1.83, 7.29, 33.67], [-2.73, 5.45, 33.27], [-3.63, 8.21, 33.06], [-4.56, 6.31, 32.9], [-2.73, 5.39, 31.02], [-4.51, 6.44, 30.76], [-0.01, 1.83, 30.48], [-5.44, 4.76, 30.03], [-2.74, 10.02, 48.98], [-5.47, 4.56, 48.54], [-0.92, 9.11, 49.01], [1.81, 5.47, 48.28], [-5.47, 4.56, 46.44], [-3.65, 3.65, 46.04], [-2.74, 10.02, 45.93], [2.72, 7.29, 45.61], [-3.64, 3.65, 43.88], [-0.92, 9.11, 43.48], [-5.46, 4.56, 43.48], [-2.74, 10.02, 43.08], [-0.92, 9.11, 41.33], [-2.74, 10.02, 40.94], [-3.65, 3.65, 40.93], [-3.65, 8.2, 40.54], [-2.74, 10.02, 38.79], [-5.46, 4.56, 38.39], [-0.92, 9.11, 38.39], [1.81, 5.47, 37.99], [-5.46, 4.56, 36.24], [-3.65, 3.65, 35.84], [-2.74, 10.02, 35.84], [2.72, 7.29, 35.45], [-3.65, 3.65, 33.74], [-0.93, 9.13, 33.27], [-5.45, 4.57, 33.45], [-2.69, 10.13, 32.89], [-0.93, 9.18, 31.01], [-2.76, 10.14, 30.72], [1.81, 5.47, 31.19], [-3.65, 8.28, 30.86], [-0.92, 4.56, 48.98], [-0.01, 6.38, 48.54], [0.9, 3.65, 49.01], [-3.65, 3.65, 48.28], [-0.01, 6.38, 46.44], [1.81, 5.47, 46.04], [-0.92, 4.56, 45.93], [-2.74, 5.47, 45.61], [1.81, 5.47, 43.88], [0.9, 3.65, 43.48], [-0.01, 6.38, 43.48], [-0.92, 4.56, 43.08], [0.9, 3.65, 41.33], [-0.92, 4.56, 40.94], [1.81, 5.47, 40.93], [-1.83, 2.74, 40.54], [-0.92, 4.56, 38.79], [-0.01, 6.38, 38.39], [0.9, 3.65, 38.39], [-3.65, 3.65, 37.99], [-0.01, 6.38, 36.24], [1.81, 5.47, 35.84], [-0.92, 4.56, 35.84], [-2.74, 5.47, 35.45], [1.81, 5.47, 33.65], [0.9, 3.62, 33.32], [-0.03, 6.37, 33.06], [-0.97, 4.45, 32.9], [0.89, 3.58, 31.19], [-0.9, 4.44, 30.73], [-3.65, 3.65, 30.25], [-1.85, 2.55, 30.03], [0.9, 8.2, 48.98], [-1.83, 2.74, 48.54], [2.72, 7.29, 49.01], [-1.83, 7.29, 48.28], [-1.83, 2.74, 46.44], [-0.01, 1.83, 46.04], [0.9, 8.2, 45.93], [-0.92, 9.11, 45.61], [-0.01, 1.83, 43.88], [2.72, 7.29, 43.48], [-1.83, 2.74, 43.48], [0.9, 8.2, 43.08], [2.72, 7.29, 41.33], [0.9, 8.2, 40.94], [-0.01, 1.83, 40.93], [-0.01, 6.38, 40.54], [0.9, 8.2, 38.79], [-1.83, 2.74, 38.39], [2.72, 7.29, 38.39], [-1.83, 7.29, 37.99], [-1.83, 2.74, 36.24], [-0.01, 1.83, 35.84], [0.9, 8.2, 35.84], [-0.92, 9.11, 35.45], [-0.01, 1.83, 33.77], [2.72, 7.32, 33.32], [-1.84, 2.73, 33.46], [0.9, 8.27, 32.9], [2.72, 7.36, 31.19], [0.86, 8.14, 30.76], [-1.83, 7.29, 30.73], [-0.01, 6.3, 30.87]], "relaxed_positions_A": [[-3.64, 3.64, 6.99], [-1.82, 5.45, 7.1], [-1.82, 5.46, 9.58], [-3.64, 3.64, 9.48], [-3.64, 3.64, 12.24], [-1.82, 5.46, 12.24], [-1.82, 5.46, 14.81], [-3.64, 3.64, 14.81], [-3.64, 3.64, 17.39], [-1.82, 5.46, 17.39], [-1.82, 5.46, 19.96], [-3.64, 3.64, 19.96], [-3.64, 3.64, 22.53], [-1.82, 5.46, 22.53], [-1.81, 5.47, 25.09], [-3.64, 3.64, 25.1], [-3.64, 3.64, 27.48], [-1.83, 5.53, 27.48], [-3.64, 7.28, 6.99], [-1.82, 9.09, 7.1], [-1.82, 9.09, 9.58], [-3.64, 7.28, 9.48], [-3.64, 7.28, 12.24], [-1.82, 9.09, 12.24], [-1.82, 9.09, 14.81], [-3.64, 7.28, 14.81], [-3.64, 7.28, 17.39], [-1.82, 9.09, 17.39], [-1.82, 9.09, 19.96], [-3.64, 7.28, 19.96], [-3.64, 7.28, 22.53], [-1.82, 9.09, 22.53], [-1.83, 9.08, 25.09], [-3.67, 7.25, 25.16], [-3.63, 7.2, 27.65], [-1.81, 9.03, 27.48], [-7.27, 3.64, 6.99], [-5.46, 5.45, 7.1], [-5.46, 5.46, 9.58], [-0.0, 0.0, 9.48], [0.0, 0.0, 12.24], [-5.46, 5.46, 12.24], [-5.46, 5.46, 14.81], [-7.28, 3.64, 14.81], [-7.28, 3.64, 17.39], [-5.46, 5.46, 17.39], [-5.46, 5.46, 19.96], [0.0, 0.0, 19.96], [-7.28, 3.64, 22.53], [-5.46, 5.46, 22.53], [-5.49, 5.46, 25.14], [-0.01, 0.0, 25.16], [-3.62, 10.78, 27.71], [-5.47, 5.29, 27.68], [0.0, 3.64, 6.99], [1.82, 5.45, 7.1], [1.82, 5.46, 9.58], [-0.0, 3.64, 9.48], [0.0, 3.64, 12.24], [1.82, 5.46, 12.24], [1.82, 5.46, 14.81], [0.0, 3.64, 14.81], [0.0, 3.64, 17.39], [1.82, 5.46, 17.39], [1.82, 5.46, 19.96], [0.0, 3.64, 19.96], [0.0, 3.64, 22.53], [1.82, 5.46, 22.53], [1.82, 5.46, 25.14], [0.01, 3.64, 25.17], [-0.02, 3.76, 27.7], [1.82, 5.46, 27.55], [0.0, 7.28, 6.99], [-1.82, 1.81, 7.1], [-1.82, 1.82, 9.58], [-0.0, 7.28, 9.48], [0.0, 7.28, 12.24], [-1.82, 1.82, 12.24], [-1.82, 1.82, 14.81], [0.0, 7.28, 14.81], [0.0, 7.28, 17.39], [-1.82, 1.82, 17.39], [-1.82, 1.82, 19.96], [0.0, 7.28, 19.96], [0.0, 7.28, 22.53], [-1.82, 1.82, 22.53], [-1.78, 1.81, 25.14], [0.03, 7.31, 25.16], [-0.02, 7.35, 27.65], [-1.8, 2.0, 27.69], [-4.56, 6.38, 48.91], [-3.65, 8.2, 48.48], [-2.74, 5.47, 48.95], [-0.01, 1.83, 48.22], [-3.65, 8.19, 46.38], [-1.83, 7.29, 45.98], [-4.55, 6.38, 45.87], [0.9, 3.65, 45.55], [-1.82, 7.29, 43.82], [-2.73, 5.47, 43.42], [-3.64, 8.19, 43.42], [-4.55, 6.38, 43.02], [-2.73, 5.47, 41.27], [-4.55, 6.38, 40.88], [-1.83, 7.29, 40.87], [-5.46, 4.56, 40.48], [-4.55, 6.38, 38.73], [-3.64, 8.2, 38.33], [-2.73, 5.47, 38.33], [-0.01, 1.83, 37.93], [-3.64, 8.2, 36.18], [-1.82, 7.29, 35.78], [-4.55, 6.38, 35.78], [0.9, 3.65, 35.39], [-1.83, 7.29, 33.56], [-2.73, 5.44, 33.21], [-3.62, 8.21, 32.95], [-4.55, 6.3, 32.81], [-2.72, 5.39, 30.89], [-4.51, 6.42, 30.67], [-0.0, 1.83, 30.35], [-5.44, 4.77, 29.89], [-2.74, 10.02, 48.91], [-5.46, 4.56, 48.48], [-0.92, 9.1, 48.95], [1.81, 5.47, 48.22], [-5.46, 4.56, 46.38], [-3.65, 3.65, 45.98], [-2.74, 10.01, 45.87], [2.72, 7.29, 45.55], [-3.64, 3.65, 43.82], [-0.92, 9.11, 43.42], [-5.46, 4.56, 43.42], [-2.74, 10.01, 43.02], [-0.92, 9.1, 41.27], [-2.73, 10.01, 40.88], [-3.64, 3.65, 40.87], [-3.64, 8.2, 40.48], [-2.73, 10.01, 38.73], [-5.46, 4.56, 38.33], [-0.91, 9.1, 38.33], [1.81, 5.47, 37.93], [-5.46, 4.56, 36.18], [-3.64, 3.65, 35.78], [-2.73, 10.01, 35.78], [2.72, 7.29, 35.39], [-3.64, 3.65, 33.67], [-0.92, 9.13, 33.21], [-5.45, 4.57, 33.4], [-2.68, 10.13, 32.8], [-0.93, 9.18, 30.88], [-2.75, 10.14, 30.64], [1.81, 5.47, 31.13], [-3.65, 8.27, 30.75], [-0.92, 4.56, 48.91], [-0.01, 6.38, 48.48], [0.9, 3.65, 48.95], [-3.65, 3.65, 48.22], [-0.01, 6.38, 46.38], [1.81, 5.47, 45.98], [-0.92, 4.56, 45.87], [-2.74, 5.47, 45.55], [1.81, 5.47, 43.82], [0.9, 3.65, 43.42], [-0.01, 6.38, 43.42], [-0.92, 4.56, 43.02], [0.9, 3.65, 41.27], [-0.92, 4.56, 40.88], [1.81, 5.47, 40.87], [-1.83, 2.74, 40.48], [-0.91, 4.56, 38.73], [-0.01, 6.38, 38.33], [0.9, 3.65, 38.33], [-3.64, 3.65, 37.93], [-0.01, 6.38, 36.18], [1.81, 5.47, 35.78], [-0.92, 4.56, 35.78], [-2.73, 5.47, 35.39], [1.81, 5.47, 33.54], [0.9, 3.61, 33.24], [-0.03, 6.36, 32.95], [-0.97, 4.44, 32.8], [0.89, 3.57, 31.09], [-0.9, 4.43, 30.64], [-3.64, 3.65, 30.08], [-1.84, 2.53, 29.9], [0.9, 8.2, 48.91], [-1.83, 2.74, 48.48], [2.72, 7.29, 48.95], [-1.83, 7.28, 48.22], [-1.83, 2.74, 46.38], [-0.01, 1.83, 45.98], [0.9, 8.2, 45.87], [-0.92, 9.1, 45.55], [-0.01, 1.83, 43.82], [2.72, 7.29, 43.42], [-1.82, 2.74, 43.42], [0.9, 8.2, 43.02], [2.72, 7.29, 41.27], [0.9, 8.2, 40.88], [-0.01, 1.83, 40.87], [-0.01, 6.38, 40.48], [0.9, 8.2, 38.73], [-1.83, 2.74, 38.33], [2.72, 7.29, 38.33], [-1.83, 7.29, 37.93], [-1.83, 2.74, 36.18], [-0.01, 1.83, 35.78], [0.9, 8.2, 35.78], [-0.92, 9.11, 35.39], [-0.01, 1.83, 33.69], [2.72, 7.32, 33.24], [-1.84, 2.73, 33.4], [0.9, 8.27, 32.81], [2.73, 7.36, 31.09], [0.86, 8.15, 30.67], [-1.83, 7.29, 30.78], [0.0, 6.3, 30.76]], "largest_force_eV_per_A": 0.028}, "run_times": ["structure search with the learned potential PET-MAD and D3 (218 atoms): 255 s on 16 vCPUs (AMD EPYC).", "r²SCAN+rVV10 potentials and edges of a bulk crystal in our DFT code, 2 runs (2 to 8 atoms): 4 to 6 s each on 16 vCPUs (AMD EPYC, Intel Xeon).", "HSE06 band edges of a bulk crystal in our DFT code (2 atoms): 11 s on 16 vCPUs (Intel Xeon).", "HSE06 band edges of a bulk crystal in our DFT code (8 atoms): 4 s on 16 vCPUs (AMD EPYC).", "r²SCAN+rVV10 relaxation of a slab in our DFT code, 3 runs (90 to 218 atoms): 61 to 733 s each on 16 vCPUs (AMD EPYC, Intel Xeon).", "r²SCAN+rVV10 single point of a slab in our DFT code, 3 runs (90 to 218 atoms): 72 to 465 s each on 16 vCPUs (AMD EPYC)."]}